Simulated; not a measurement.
{"formula": "Ca2RhRuO6", "space_group": "P2_1/c", "property": "magnetic ground state among collinear orders", "method": {"name": "r²SCAN", "program": "dft", "known_error": "On insulators without a U in our tests, it told rightly whether a magnet has a net moment or is an antiferromagnet in 124 of 135, missed measured ordered moments by 0.4 μB on average, and gave an order to 9 of 22 that really have none. Its competing phases and elements may have used any of our builds. Put on one zero, their energies agreed within 0.13 meV per atom in nine of ten, but about one magnetic run in fifty ended in another state."}, "notes": ["The moments are spins alone, and a site's is that within a sphere whose radius is about 0.4 of its atom's shortest bond. That holds only a third to three quarters of a 4d or 5d ion's spin.", "A label such as O1 counts that element's sites, in the structure's order."], "caution": "Some of these results are doubtful; see the notes after them.", "structure": {"cell": {"a": 5.335, "b": 5.548, "c": 9.29, "beta": 124.59}, "sites": [["Ca", "4e", 0.2317, 0.0624, 0.7487], ["Rh", "2a", 0, 0, 0], ["Ru", "2d", 0.5, 0, 0.5], ["O", "4e", 0.151, 0.1944, 0.4515], ["O", "4e", 0.2571, 0.706, 0.448], ["O", "4e", 0.354, 0.0282, 0.2541]], "relaxed_in": "r²SCAN", "starting_structure": "a guess, made by putting other elements into another crystal's structure, and relaxing or resizing it with learned potentials"}, "values": {"magnetic_order": "ferromagnetic", "kind_of_order_is_decided_in_this_method": true, "net_moment_μB_per_formula_unit": 3.0, "magnetisation_T": 0.31, "site_moments_μB": {"Rh": 0.21, "Ru": 1.44, "O1": 0.13, "O2": 0.14, "O3": 0.13}, "list_of_orders": [{"order": "parallel spins", "energy_meV_per_magnetic_atom": 0}, {"order": "spins opposed in half of the Ru–Ru pairs at 5.34 Å, none at 5.41 Å and none at 5.55 Å", "energy_meV_per_magnetic_atom": 3.0}, {"order": "spins opposed in none of the Ru–Ru pairs at 5.34 Å, half at 5.41 Å and none at 5.55 Å", "energy_meV_per_magnetic_atom": 7.8}, {"order": "spins opposed in none of the Ru–Ru pairs at 5.34 Å, half at 5.41 Å and all at 5.55 Å", "energy_meV_per_magnetic_atom": 8.5}, {"order": "spins opposed in all of the Ru–Ru pairs at 5.34 Å, none at 5.41 Å and none at 5.55 Å", "energy_meV_per_magnetic_atom": 9.9}]}, "ground_state": {"method": "r²SCAN", "program": "dft", "energy_above_hull_meV_per_atom": 0}, "notes_on_the_results": {"notes": ["By their coarse meshes of k-points, the list's energies can be several meV off.", "The pairs that O bridges at over 140° are Rh–O–Ru at 3.82 Å (148°) and 3.85 Å (148°).", "This is the lowest state found from ten collinear starts. The list's distances and energies, per Ru, are from rougher runs with fewer k-points, on the structure relaxed from parallel spins. With the two compared states relaxed and with the full k-points, the best other state lies 3.0 meV per Ru higher. The best other state turns over less often than the simplest orders do, as with two layers up and two down, or unevenly, as with one spin in four. Against parallel spins, the lowest of the simplest lies at +10.0 meV per Ru with the full k-points. The list leaves out further states, from +10.4 up.", "Without a U, the gap in r²SCAN of a compound with moments on an open d shell can be several times too narrow.", "The ground state leaves out spin–orbit coupling, which is strong on Ru, and can change or remove the moments, and with them the order and any gap."]}}